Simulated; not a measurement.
{"property": "segregation of a dopant, solute or vacancy to a planar fault", "host": "Nb", "host_structure": "bcc", "fault": "coherent twin boundary on (1 1 2)", "guest": "Ru on a site of Nb", "series": ["Guests on sites of Nb at the coherent twin boundary on (1 1 2) in bcc Nb"], "definition": "A segregation energy is that of the cell with the guest at a site, less that with it at the reference, 8.8 Å from the fault's middle. A negative one means that the fault binds the guest. The crystal is mirrored across the boundary. As the clean fault relaxed, its two sides moved 0.5 Å sideways from the ideal structure's.", "method": "r²SCAN, with plane waves and PAW, in a fixed periodic cell of 156 sites, in which the faults lie 18 Å apart and the guest 9.3 Å from its images. The learned potential PET-MAD, which knows no charge, relaxed 15 starts, with the guest or its neighbours pushed off each site. r²SCAN relaxed every atom, from each ideal site, keeping each start's symmetry, with each grain's centre held sideways. The plane waves faded out smoothly about a cutoff of 450 eV, with Gaussian smearing of 0.2 eV, and energies are taken to zero width. It was relaxed on 4×4×1 k-points, and its energy is on 7×6×2 (generalised). The DFT code's search for lower electronic states ran on each final structure, on the coarser mesh, and included magnetic ones. PBEsol and RPBE repeated the main sites as single points on r²SCAN's structures, at 360 and 360 eV. The structures were scaled by 0.991 for PBEsol and 1.008 for RPBE, which brings the pure host to that functional's own volume. There is no spin–orbit coupling, and no vibration or temperature. Neighbours are listed out to 3.49 Å, or to 1.22 times the nearest one's distance if that is more.", "known_errors": "These segregation energies haven't been checked against measurements. Wider or longer cells, or denser k-meshes, moved the energies of ten substitutional solutes in nonmagnetic elemental metals by 0.005 eV (5%) on average, and at most by 0.02. Larger cells weren't tried in compounds. A search with three times the starts and no symmetry changed one of 13 cases drawn at random, none of them an interstitial, by over 0.01 eV. That was Ni in TiN, by 0.06, which can leave its site in several directions. A metal's expansion is an estimate, corrected by the finer mesh's stress and a guessed stiffness, and can differ by 0.05 Å from its relaxed structure's.", "segregation_energy_on_the_site_nearest_the_fault's_middle_eV": {"r2SCAN": 0.208, "PBEsol": 0.195, "RPBE": 0.179}, "agreement": "The methods agree on the sign. They span 0.029, or 15% of their mean size.", "lowest_site_near_the_fault": {"height_ang": -3.38, "segregation_energy_eV": {"r2SCAN": 0.095, "PBEsol": 0.103, "RPBE": 0.09}}, "sites": [{"height_ang": -0.68, "segregation_energy_eV": {"r2SCAN": 0.208, "PBEsol": 0.195, "RPBE": 0.179}, "r2SCAN": {"without_the_guest": {"neighbours_ang": "1 Nb at 2.805, 2 Nb at 2.842, 2 Nb at 2.861, 1 Nb at 2.908, 4 Nb at 3.060, 1 Nb at 3.242, 2 Nb at 3.380", "bader_charge_e": 0.01}, "neighbours_ang": "1 Nb at 2.745, 3 Nb at 2.764, 2 Nb at 2.795, 2 Nb at 3.041, 2 Nb at 3.088, 1 Nb at 3.207, 2 Nb at 3.355", "move_off_the_site_ang": 0.09, "bader_charge_e": -1.43, "segregation_on_the_coarser_mesh_eV": 0.214}}, {"height_ang": -2.06, "segregation_energy_eV": {"r2SCAN": 0.146, "PBEsol": 0.157, "RPBE": 0.124}, "r2SCAN": {"without_the_guest": {"neighbours_ang": "1 Nb at 2.805, 1 Nb at 2.829, 4 Nb at 2.844, 2 Nb at 2.861, 1 Nb at 3.287, 2 Nb at 3.299, 2 Nb at 3.380", "bader_charge_e": -0.03}, "neighbours_ang": "1 Nb at 2.745, 1 Nb at 2.783, 5 Nb at 2.798, 1 Nb at 2.806, 1 Nb at 3.266, 2 Nb at 3.287, 2 Nb at 3.390", "move_off_the_site_ang": 0.03, "bader_charge_e": -1.48, "segregation_on_the_coarser_mesh_eV": 0.144}}, {"height_ang": -3.38, "segregation_energy_eV": {"r2SCAN": 0.095, "PBEsol": 0.103, "RPBE": 0.09}, "r2SCAN": {"without_the_guest": {"neighbours_ang": "2 Nb at 2.846, 1 Nb at 2.851, 2 Nb at 2.861, 2 Nb at 2.866, 1 Nb at 2.908, 1 Nb at 3.242, 2 Nb at 3.289, 2 Nb at 3.299, 1 Nb at 3.320", "bader_charge_e": 0.02}, "neighbours_ang": "1 Nb at 2.773, 6 Nb at 2.811, 1 Nb at 2.832, 1 Nb at 3.247, 4 Nb at 3.291, 1 Nb at 3.307", "move_off_the_site_ang": 0.02, "bader_charge_e": -1.46, "segregation_on_the_coarser_mesh_eV": 0.091}}, {"height_ang": -7.44, "segregation_energy_eV": {"r2SCAN": -0.006}, "r2SCAN": {"without_the_guest": {"neighbours_ang": "5 Nb at 2.859, 3 Nb at 2.866, 1 Nb at 3.295, 4 Nb at 3.304, 1 Nb at 3.319", "bader_charge_e": 0.0}, "neighbours_ang": "1 Nb at 2.781, 6 Nb at 2.805, 1 Nb at 2.812, 1 Nb at 3.289, 5 Nb at 3.309", "move_off_the_site_ang": 0.0, "bader_charge_e": -1.48, "segregation_on_the_coarser_mesh_eV": 0.001}}, {"height_ang": -8.78, "role": "the reference", "stands_at_eV": 0.0, "r2SCAN": {"without_the_guest": {"neighbours_ang": "8 Nb at 2.861, 6 Nb at 3.305", "bader_charge_e": 0.0}, "neighbours_ang": "2 Nb at 2.791, 4 Nb at 2.803, 2 Nb at 2.810, 2 Nb at 3.299, 4 Nb at 3.310", "move_off_the_site_ang": 0.0, "bader_charge_e": -1.48}}], "relaxation_volume_at_the_reference_from_the_cell's_pressure_r2SCAN_ang3": -5.8, "clean_fault_r2SCAN": {"energy_mJ_per_m2": 239, "expansion_along_the_normal_ang": 0.03, "volume_for_each_site_ang3": 18.06}, "perfect_crystal_r2SCAN": {"space_group": "Im-3m (229)", "unstrained_cell_to_which_the_indices_refer": {"a_ang": 3.304, "b_ang": 3.304, "c_ang": 3.304, "alpha": 90.0, "beta": 90.0, "gamma": 90.0}, "bulk_modulus_at_fixed_shape_and_sites_GPa": 174}, "structures_r2SCAN": {"about": "The atoms are those nearest the guest, in Å from it, with z along the fault's normal.", "cell_ang": [[0.0, -9.344, 0.0], [8.583, 4.672, 0.0], [0.0, 0.0, 35.13]], "at_a_height_of_-0.68_ang": ["Ru 0.000 0.000 0.000", "Nb -2.744 0.000 0.073", "Nb -1.015 0.000 -2.569", "Nb 0.855 -2.301 -1.272", "Nb 0.855 2.301 -1.272", "Nb -0.536 0.000 2.741", "Nb 2.795 0.000 0.073", "Nb -1.380 2.313 1.412", "Nb -1.380 -2.313 1.412", "Nb 1.462 -2.312 1.431", "Nb 1.462 2.312 1.431", "Nb 1.846 0.000 -2.623", "Nb -1.990 2.365 -1.305", "Nb -1.990 -2.365 -1.305", "Nb 2.325 0.000 2.841", "Nb -3.396 0.000 2.797", "Nb 3.729 -2.327 -1.277", "Nb 3.729 2.327 -1.277", "Nb -0.053 -2.338 -3.943", "Nb -0.053 2.338 -3.943", "Nb 0.037 4.672 0.102", "Nb -3.890 0.000 -2.606", "Nb 0.395 -2.325 4.117", "Nb 0.395 2.325 4.117", "Nb -4.247 2.339 1.429", "Nb -4.247 -2.339 1.429"], "at_the_reference": ["Ru 0.000 0.000 0.000", "Nb 0.933 0.000 2.630", "Nb -0.933 0.000 -2.630", "Nb 0.935 -2.292 -1.316", "Nb -0.935 2.292 1.316", "Nb 0.935 2.292 -1.316", "Nb -0.935 -2.292 1.316", "Nb 2.810 0.000 -0.004", "Nb -2.810 0.000 0.004", "Nb 1.905 0.000 -2.693", "Nb -1.905 0.000 2.693", "Nb 1.914 -2.346 1.337", "Nb -1.914 2.346 -1.337", "Nb 1.914 2.346 1.337", "Nb -1.914 -2.346 -1.337", "Nb 0.001 -2.336 4.027", "Nb -0.001 -2.336 -4.027", "Nb 0.001 2.336 4.027", "Nb -0.001 2.336 -4.027", "Nb 3.812 0.000 2.682", "Nb -3.812 0.000 -2.682", "Nb -3.809 2.343 1.333", "Nb 3.809 -2.343 -1.333", "Nb -3.809 -2.343 1.333", "Nb 3.809 2.343 -1.333", "Nb 0.000 4.672 0.000"]}, "run_times": ["r²SCAN relaxation of the perfect crystal, in the DFT code (1 atoms): 10 s on 8 vCPUs (AMD EPYC).", "a search of a boundary's structures on the learned potential PET-MAD (26 atoms): 52 s on 16 vCPUs (AMD EPYC).", "r²SCAN relaxation of a fault, with single points of it and of the perfect crystal, in the DFT code (26 atoms): 2,596 s on 16 vCPUs (Intel Xeon).", "a search of a guest's sites and forms on the learned potential PET-MAD (156 atoms): 31 s on 16 vCPUs (Intel Xeon).", "r²SCAN runs of the wide cell without a guest, in the DFT code, 2 runs (156 atoms): 450 to 1,792 s each on 16 vCPUs (AMD EPYC 9755, Intel Xeon).", "r²SCAN relaxation and single point of a guest at one site, in the DFT code, 5 runs (156 atoms): 81 to 89 s each on one H100.", "PBEsol search for the perfect crystal's volume, in the DFT code (1 atoms): 4 s on 8 vCPUs (AMD EPYC).", "PBEsol single points on r²SCAN's structures, in the DFT code, 4 runs (156 atoms): 812 to 2,581 s each on 16 vCPUs (AMD EPYC, Intel Xeon, Intel Xeon 6975P-C, Intel Xeon Platinum 8488C).", "RPBE search for the perfect crystal's volume, in the DFT code (1 atoms): 4 s on 8 vCPUs (AMD EPYC).", "RPBE single points on r²SCAN's structures, in the DFT code, 4 runs (156 atoms): 868 to 1,507 s each on 16 vCPUs (AMD EPYC, AMD EPYC 9755)."]}